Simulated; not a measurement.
{"material": "I4/mcm AgAuF₄(112) on P-3m1 AgBiS₂(0001)", "family": "junctions of semiconductors and insulators", "design": {"substrate": "AgBiS2", "film": "AgAuF4", "fit": 1}, "method": "Our DFT code. r²SCAN+rVV10 with PAW at 480 eV and a dipole correction, on two stoichiometric slabs that meet at one interface, in vacuum. A metal's slab is about 12 Å thick, and another's about 18 to 22 Å, or less in the densest crystals. The learned potential PET-MAD, with D3, thins the strained film, relaxes each slab's far face, and searches the placings of a few stored endings. It moves a magnetic metal, and some other magnets, only as a whole, and those thin as a usual metal does. For up to three pairs of endings, DFT then relaxes up to 6 Å on each side of the interface, with the rest of the film rigid, and the same atoms of each slab alone. The values are those of the pair with the highest work of separation less the cost of its two cuts, which is the potential's less what the bare slabs gain in DFT. Band edges are the unstrained bulk crystals' in HSE06, plus spin–orbit shifts from r²SCAN in VASP where an element is as heavy as Cu (in a magnet, only with Se, Br, Te or I). They are lined up by the atoms' potentials in each slab's middle, and followed to the interface along any field there. Where a metal's carriers enter r²SCAN's own bands, they are read just behind the relaxed atoms. The crystals were relaxed once beforehand in VASP's r²SCAN+rVV10, and PET-MAD ranked their faces.", "check_against_measurements": {"summary": "The valence offsets were compared with published measurements on 103 pairs, whatever face was measured, and the conduction offsets on 40, many of them derived from measured gaps. They were 0.91 and 0.93 eV off (root mean square). Half of the valence offsets were within 0.38 eV, but 19 missed by over 1 eV, and the worst by 3.9 eV. Sorted afterwards, those with a face that is said to be made neutral by a partly filled plane, or with a warning of a field, did no better than predicting no change, and those with a gap of over 6 eV were about 1.2 eV off. The work and the dipole are unchecked. About a fifth of the library was added after this comparison: most of its magnets, ordered alloys and semimetals, every crystal of over 24 atoms, and those with Pr, Nd or a noble gas.", "properties": {"valence offset": {"bar": "missed, with a mean error in a change of 0.92 eV, against a bar of 0.35 and 1.76 for predicting no change", "least_change_taken_as_resolved": "0.95 eV"}, "conduction offset": {"bar": "missed, with a mean error in a change of 0.70 eV, against a bar of 0.35 and 1.42 for predicting no change", "least_change_taken_as_resolved": "0.95 eV"}}}, "known_limit": "Our DFT code often warns that a k-mesh, which is shifted off Γ, lacks the crystal's symmetry. For 107 bulk crystals with that warning, the HSE06 gaps were within 0.1 eV of VASP's. Its effect on the slabs is untested.", "no_result": "The band edges of bulk AgBiS₂ couldn't be calculated, so no DFT was run on the interface. The electrons did not reach self-consistency.", "run_times": ["r²SCAN+rVV10 potentials and edges of a bulk crystal in our DFT code, 2 runs (12 atoms): 5 s each on 16 vCPUs (AMD EPYC).", "HSE06 band edges of a bulk crystal in our DFT code, 2 runs (12 atoms): 8 to 21 s each on 16 vCPUs (AMD EPYC, Intel Xeon).", "structure search with the learned potential PET-MAD and D3 (180 atoms): 668 s on 16 vCPUs (AMD EPYC)."]}